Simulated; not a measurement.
{"material": "Cmce LaOS(110) on Pnma CuSbS₂(001)", "family": "junctions of semiconductors and insulators", "design": {"substrate": "CuSbS2", "film": "LaOS", "fit": 1}, "method": "One abrupt interface between two stoichiometric slabs in vacuum, at 0 K, with the film strained to the substrate. Indices are on the axes of each space group's standard setting. Each crystal was relaxed beforehand in r²SCAN+rVV10 in VASP. The learned potential PET-MAD ranked its faces and endings, and with D3 chose the arrangement, and but for magnetic metals and some other magnets set the film's thinning and inner displacements and each slab's far face, which DFT holds as they are. r²SCAN+rVV10 in our DFT code (PAW, 480 eV, dipole correction) relaxed up to 6 Å on each side of the interface, and the same atoms of each slab alone, for up to three pairs of endings. The values are those of the pair with the highest work of separation less the cost of its two cuts, which is the potential's less what the bare slabs gain in DFT. Band edges are those of the unstrained bulk crystals in HSE06, plus any spin–orbit shift from r²SCAN in VASP, lined up by the atoms' potentials in each slab's middle, and followed to the interface along any field there.", "check_against_measurements": {"summary": "The valence offsets were compared with published measurements on 103 pairs, whatever face was measured, and the conduction offsets on 40, many of them derived from measured gaps. They were 0.91 and 0.93 eV off (root mean square). Half of the valence offsets were within 0.38 eV, but 19 missed by over 1 eV, and the worst by 3.9 eV. Sorted afterwards, those with a face that is said to be made neutral by a partly filled plane, or with a warning of a field, did no better than predicting no change, and those with a gap of over 6 eV were about 1.2 eV off. The work and the dipole are unchecked. About a fifth of the library was added after this comparison: most of its magnets, ordered alloys and semimetals, every crystal of over 24 atoms, and those with Pr, Nd or a noble gas.", "properties": {"valence offset": {"bar": "missed, with a mean error in a change of 0.92 eV, against a bar of 0.35 and 1.76 for predicting no change", "least_change_taken_as_resolved": "0.95 eV"}, "conduction offset": {"bar": "missed, with a mean error in a change of 0.70 eV, against a bar of 0.35 and 1.42 for predicting no change", "least_change_taken_as_resolved": "0.95 eV"}}}, "known_limit": "Our DFT code often warns that a k-mesh, which is shifted off Γ, lacks the crystal's symmetry. For 107 bulk crystals with that warning, the HSE06 gaps were within 0.1 eV of VASP's. Its effect on the slabs is untested.", "warnings": ["Nothing tests how far the two crystals would react in time, or whether this interface could be grown. Other faces, endings or oxygen contents can give very different values."], "substrate": {"formula": "CuSbS2", "space_group": "Pnma", "lattice_lengths_A": [6.042, 3.769, 14.415], "face": "(001)", "cells_in_the_ending": 1, "outer_planes_before_relaxing": "Sb, S at 0.5 Å, CuS at 1.6 Å", "on_the_relaxed_bare_face": "each element's outermost atom lies at a depth of 0.0 Å for Sb, 0.4 Å for S and 1.5 Å for Cu", "hse06_gap_eV": 1.64, "r2scan_rvv10_gap_without_spin_orbit_coupling_eV": 1.0, "spin_orbit_coupling_included": true, "bare_ionisation_energy_eV": 5.11, "bare_electron_affinity_eV": 3.47}, "film": {"formula": "LaOS", "space_group": "Cmce", "lattice_lengths_A": [13.189, 5.927, 5.923], "face": "(110)", "cells_in_the_ending": 1, "outer_planes_before_relaxing": "LaS, O₂ at 0.9 Å, LaS at 1.6 Å, LaS at 2.8 Å", "on_the_relaxed_bare_face": "each element's outermost atom lies at a depth of 0.0 Å for S, 0.3 Å for La and 1.0 Å for O", "note": "The lattice lengths are the unstrained crystal's, and the bare levels the strained film's.", "hse06_gap_eV": 2.51, "r2scan_rvv10_gap_without_spin_orbit_coupling_eV": 1.82, "spin_orbit_coupling_included": true, "bare_ionisation_energy_eV": 3.91, "bare_electron_affinity_eV": 1.39}, "fit": "1 cell of LaOS(110) on 2 of CuSbS₂(001), with [001] along [100], in 45.5 Å² and 106 atoms; the film is strained by +4.2% and +2.0% in the plane and −3.0% along its normal", "values": {"valence_offset_eV": 0.01, "conduction_offset_eV": 0.88, "work_of_separation_J_per_m2": 0.88, "shortest_distance_across_A": 2.71, "interface_dipole_eV": -1.19, "alignment": "between types I and II, as the two valence edges are nearly level"}, "standard_errors": {}, "definitions": {"valence_offset_eV": "The film's valence edge less the substrate's.", "conduction_offset_eV": "The film's conduction edge less the substrate's.", "work_of_separation_J_per_m2": "The energy to part the interface into two relaxed slabs, with the film still strained.", "shortest_distance_across_A": "The shortest distance between an atom of the substrate and one of the film.", "interface_dipole_eV": "How far joining raises the film's levels against the substrate's, from where a common vacuum level puts them."}, "search": ["the learned potential PET-MAD, with D3's dispersion, relaxed 32 placings of 2 pairs of endings, and has a work of separation of 0.92 J/m² for this one", "CuSbS₂ ends, before relaxing and in one cell of its face, in Sb, S at 0.5 Å, CuS at 1.6 Å", "LaOS ends, before relaxing and in one cell of its face, in LaS, O₂ at 0.9 Å, LaS at 1.6 Å, LaS at 2.8 Å"], "other_endings": ["in the same DFT with CuSbS₂ ending in CuS, S at 1.2 Å, Sb at 1.7 Å, which ranks 0.13 J/m² behind: valence offset +1.20 eV, conduction offset +2.07 eV, dipole −0.76 eV and work of separation 0.75 J/m², with a bare ionisation energy of 5.86 eV for CuSbS₂ and S–Cu nearest across (its joined cell's furthest atom, of Cu, moved 0.46 Å)"], "bonding": "shortest distance across 2.71 Å (S–Sb, the film's atom first); contacts within 1.17 times their covalent radii and 0.7 Å of both atoms' shortest: S–Sb 2.2 per nm² at 2.71 Å, La–S 4.4 per nm² at 2.94–3.61 Å", "structure": {"cell_A": [[0.0, 6.042, 0.0], [-7.538, 0.0, 0.0], [0.0, 0.0, 60.48]], "symbols": "Sb S Cu S S Cu S Sb Sb S Cu S S Cu S Sb Sb S Cu S S Cu S Sb Sb S Cu S S Cu S Sb Sb S Cu S S Cu S Sb Sb S Cu S S Cu S Sb Sb S Cu S S Cu S Sb Sb S Cu S S Cu S Sb La S O O S La La S O O S La La S O O S La La S O O S La La S O O S La La S O O S La La S O O S La", "substrate_atoms": 64, "positions_from_the_learned_potential_A": [[-2.82, 4.49, 7.27], [-2.82, 0.78, 7.64], [-0.93, 1.5, 8.71], [-0.94, 3.76, 8.84], [-0.95, 0.77, 10.88], [-0.94, 4.53, 10.98], [-2.83, 3.77, 12.04], [-2.83, 1.37, 12.52], [-0.94, 4.67, 14.35], [-0.94, 2.27, 14.84], [-2.83, 1.52, 15.92], [-2.83, 5.28, 16.01], [-2.83, 2.26, 18.07], [-2.83, 4.54, 18.16], [-0.94, 5.29, 19.24], [-0.94, 1.65, 19.73], [-2.83, 4.39, 21.56], [-2.83, 0.75, 22.05], [-0.94, 1.51, 23.13], [-0.94, 3.78, 23.22], [-0.94, 0.76, 25.28], [-0.94, 4.53, 25.37], [-2.83, 3.77, 26.45], [-2.83, 1.37, 26.94], [-0.94, 4.67, 28.77], [-0.94, 2.27, 29.25], [-2.83, 1.52, 30.35], [-2.85, 5.28, 30.43], [-2.88, 2.3, 32.52], [-2.92, 4.56, 32.64], [-0.9, 5.4, 33.31], [-0.83, 1.72, 33.88], [-6.59, 4.49, 7.27], [-6.59, 0.78, 7.64], [-4.7, 1.5, 8.71], [-4.71, 3.76, 8.84], [-4.72, 0.77, 10.88], [-4.71, 4.53, 10.98], [-6.6, 3.77, 12.04], [-6.6, 1.37, 12.52], [-4.71, 4.67, 14.35], [-4.71, 2.27, 14.84], [-6.6, 1.52, 15.92], [-6.6, 5.28, 16.01], [-6.6, 2.26, 18.07], [-6.6, 4.54, 18.16], [-4.71, 5.29, 19.24], [-4.71, 1.65, 19.73], [-6.6, 4.39, 21.56], [-6.6, 0.75, 22.05], [-4.71, 1.51, 23.13], [-4.71, 3.78, 23.22], [-4.71, 0.76, 25.28], [-4.71, 4.53, 25.37], [-6.6, 3.77, 26.45], [-6.6, 1.37, 26.94], [-4.71, 4.67, 28.77], [-4.71, 2.27, 29.25], [-6.59, 1.5, 30.27], [-6.57, 5.27, 30.4], [-6.49, 2.3, 32.38], [-6.44, 4.54, 32.61], [-4.69, 5.22, 33.9], [-4.65, 1.59, 34.27], [-4.36, 4.72, 52.84], [-2.08, 2.65, 53.21], [-5.88, 3.33, 52.25], [-5.97, 0.04, 52.23], [-2.55, 1.06, 51.89], [-0.21, 4.69, 51.58], [-5.65, 1.68, 50.63], [-3.13, 4.03, 50.36], [-7.39, 3.18, 49.81], [-7.41, 0.16, 49.74], [-3.97, 5.5, 49.1], [-1.58, 1.66, 48.97], [-6.96, 4.68, 47.97], [-4.6, 2.45, 47.79], [-1.13, 3.19, 47.17], [-1.17, 0.16, 47.14], [-5.25, 0.91, 46.51], [-2.88, 4.72, 46.34], [-0.69, 1.68, 45.34], [-5.8, 3.94, 45.16], [-2.41, 3.18, 44.55], [-2.44, 0.17, 44.51], [-6.58, 5.46, 43.9], [-4.15, 1.68, 43.72], [-1.96, 4.68, 42.72], [-7.13, 2.45, 42.55], [-3.67, 3.19, 41.93], [-3.71, 0.16, 41.89], [-0.25, 0.91, 41.26], [-5.42, 4.72, 41.09], [-3.26, 1.69, 40.1], [-0.86, 3.94, 39.94], [-4.97, 3.18, 39.33], [-4.98, 0.17, 39.26], [-1.69, 5.4, 38.65], [-6.71, 1.65, 38.45], [-4.64, 4.69, 37.46], [-2.3, 2.46, 37.22], [-6.37, 3.27, 36.83], [-6.43, 0.05, 36.79], [-2.8, 0.79, 36.05], [-0.41, 4.64, 36.1]], "relaxed_positions_A": [[-2.82, 4.49, 7.27], [-2.82, 0.78, 7.64], [-0.93, 1.5, 8.71], [-0.94, 3.76, 8.84], [-0.95, 0.77, 10.88], [-0.94, 4.53, 10.98], [-2.83, 3.77, 12.04], [-2.83, 1.37, 12.52], [-0.94, 4.67, 14.35], [-0.94, 2.27, 14.84], [-2.83, 1.52, 15.92], [-2.83, 5.28, 16.01], [-2.83, 2.26, 18.07], [-2.83, 4.54, 18.16], [-0.94, 5.29, 19.24], [-0.94, 1.65, 19.73], [-2.83, 4.39, 21.56], [-2.83, 0.75, 22.05], [-0.94, 1.51, 23.13], [-0.94, 3.78, 23.22], [-0.94, 0.76, 25.28], [-0.94, 4.53, 25.37], [-2.83, 3.77, 26.45], [-2.83, 1.37, 26.94], [-0.94, 4.67, 28.77], [-0.94, 2.27, 29.25], [-2.83, 1.53, 30.37], [-2.85, 5.28, 30.44], [-2.9, 2.3, 32.54], [-2.94, 4.57, 32.64], [-0.91, 5.38, 33.32], [-0.86, 1.71, 33.88], [-6.59, 4.49, 7.27], [-6.59, 0.78, 7.64], [-4.7, 1.5, 8.71], [-4.71, 3.76, 8.84], [-4.72, 0.77, 10.88], [-4.71, 4.53, 10.98], [-6.6, 3.77, 12.04], [-6.6, 1.37, 12.52], [-4.71, 4.67, 14.35], [-4.71, 2.27, 14.84], [-6.6, 1.52, 15.92], [-6.6, 5.28, 16.01], [-6.6, 2.26, 18.07], [-6.6, 4.54, 18.16], [-4.71, 5.29, 19.24], [-4.71, 1.65, 19.73], [-6.6, 4.39, 21.56], [-6.6, 0.75, 22.05], [-4.71, 1.51, 23.13], [-4.71, 3.78, 23.22], [-4.71, 0.76, 25.28], [-4.71, 4.53, 25.37], [-6.6, 3.77, 26.45], [-6.6, 1.37, 26.94], [-4.71, 4.67, 28.77], [-4.71, 2.27, 29.25], [-6.6, 1.49, 30.27], [-6.56, 5.28, 30.41], [-6.51, 2.29, 32.38], [-6.45, 4.54, 32.61], [-4.71, 5.21, 33.92], [-4.7, 1.57, 34.3], [-4.35, 4.72, 52.89], [-2.08, 2.65, 53.26], [-5.88, 3.33, 52.3], [-5.97, 0.04, 52.28], [-2.55, 1.06, 51.95], [-0.2, 4.69, 51.63], [-5.65, 1.68, 50.68], [-3.13, 4.03, 50.41], [-7.39, 3.17, 49.86], [-7.41, 0.16, 49.79], [-3.97, 5.5, 49.15], [-1.57, 1.65, 49.02], [-6.96, 4.68, 48.02], [-4.6, 2.45, 47.84], [-1.13, 3.19, 47.22], [-1.17, 0.16, 47.19], [-5.25, 0.91, 46.56], [-2.88, 4.72, 46.39], [-0.69, 1.67, 45.39], [-5.79, 3.94, 45.21], [-2.4, 3.18, 44.6], [-2.43, 0.17, 44.56], [-6.58, 5.46, 43.95], [-4.14, 1.68, 43.77], [-1.95, 4.68, 42.77], [-7.13, 2.45, 42.6], [-3.66, 3.19, 41.98], [-3.7, 0.16, 41.94], [-0.24, 0.91, 41.32], [-5.41, 4.72, 41.15], [-3.26, 1.69, 40.14], [-0.86, 3.95, 39.97], [-4.96, 3.19, 39.36], [-4.98, 0.18, 39.3], [-1.67, 5.4, 38.67], [-6.7, 1.66, 38.47], [-4.63, 4.7, 37.5], [-2.31, 2.46, 37.22], [-6.35, 3.28, 36.85], [-6.42, 0.07, 36.8], [-2.79, 0.79, 36.05], [-0.38, 4.65, 36.11]], "largest_force_eV_per_A": 0.035}, "run_times": ["structure search with the learned potential PET-MAD and D3 (106 atoms): 165 s on 16 vCPUs (AMD EPYC).", "r²SCAN+rVV10 potentials and edges of a bulk crystal in our DFT code, 2 runs (12 to 16 atoms): 7 to 8 s each on 16 vCPUs (AMD EPYC).", "HSE06 band edges of a bulk crystal in our DFT code, 2 runs (12 to 16 atoms): 11 to 12 s each on 16 vCPUs (AMD EPYC).", "r²SCAN+rVV10 relaxation of a slab in our DFT code, 5 runs (42 to 106 atoms): 38 to 512 s each on 16 vCPUs (AMD EPYC, Intel Xeon).", "r²SCAN+rVV10 single point of a slab in our DFT code, 5 runs (42 to 106 atoms): 60 to 246 s each on 16 vCPUs (AMD EPYC, Intel Xeon)."]}